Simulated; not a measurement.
{"formula": "Sr3Pd2O6", "space_group": "C2/c", "property": "Bader charges", "method": {"name": "r²SCAN, with Bader's analysis of the density", "program": "our DFT code", "known_error": "In our tests on over 100 crystals, our DFT code's and VASP's mean charges of an element differed by 0.01 e in the median, and by about 0.3 e at most, in perchlorates, where our DFT code's match a calculation with all the electrons."}, "notes": ["Sites are numbered by element in the order of the structure's list, and are given only where an element's atoms differ by 0.05 e or more.", "A Bader charge is not an oxidation state: in a salt it's usually smaller, and in an alloy it also counts how the atoms share the space.", "Our own script averages the atoms' charges, and gives any maximum of the density on a bond between two like atoms of a non-metal or metalloid to those atoms.", "The remaining notes are on the crystal's structure and ground state.", "In our tests on compounds of Rh, Ir, Pd, Pt or Au with oxygen or a halogen, the gap in r²SCAN was typically 30 to 50% narrower than HSE06's, which may itself be too wide."], "structure": {"cell": {"a": 9.382, "b": 9.823, "c": 6.738, "beta": 90.57}, "sites": [["Sr", "4e", 0, 0.0964, 0.25], ["Sr", "8f", 0.1849, 0.4254, 0.3735], ["Pd", "4c", 0.25, 0.25, 0], ["Pd", "4e", 0, 0.6836, 0.25], ["O", "8f", 0.0555, 0.331, 0.0436], ["O", "8f", 0.1532, 0.07, 0.933], ["O", "8f", 0.2168, 0.3158, 0.7187]], "relaxed_in": "r²SCAN", "starting_structure": "a guess, made by putting other elements into another crystal's structure, and relaxing or resizing it with learned potentials"}, "values": {"mean_charges_e": {"Sr": 1.6, "Pd": 1.08, "O": -1.16}, "charges_of_unlike_sites_e": {"Pd1": 1.39, "Pd2": 0.76, "O1": -1.11, "O2": -1.25, "O3": -1.11}, "mean_basin_volumes_Å3": {"Sr": 16.2, "Pd": 13.9, "O": 13.1}}, "ground_state": {"method": "r²SCAN", "program": "our DFT code", "energy_above_hull_meV_per_atom": 0, "magnetic_order": "none"}, "run_times": {"this_property": ["Our DFT code, r²SCAN single point with Bader charges (22 atoms, 128 k-points): 18 s on 16 vCPUs (AMD EPYC)."]}}